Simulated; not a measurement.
{"series": "W in place of Ir at the dislocations of Ir", "what_changes": "the dislocation", "about": "These values are gathered from the members' own records, and the series may have further members that aren't given here. A pair of members is compared in the methods that have both. The methods disagree on it if two put it in opposite orders, each by more than any stated margin, and it's otherwise too close to tell if one is within that margin. Signs are counted likewise. A percentage is null where the mean size is within the margin. Agreement between methods doesn't show that they're right.", "quantities": [{"quantity": "the binding energy at the best place found, in eV (positive for attraction)", "methods_and_checks": ["Plane-wave PAW DFT, on periodic arrays of dislocations 1 to 4 nm apart. PBEsol relaxed the structures, or RPBE those of Fe, Co and Ni, and the other methods are single points. This kind of calculation narrowly missed its check against measurements. r²SCAN gave 9 of 13 bindings within a factor of 1.5 (median error 18%), while H in Al, N in Fe, O in Ta and Ag in Al were 36 to 70% too weak. Differences between like cases had 13 of 16 signs right, but a median error of 53%, where 50% was allowed. That covers only the hosts Al, Fe, Ni, Cu, Ag, Ta and W."], "members": [{"member": "1/2⟨110⟩ 60° dislocation", "PBEsol": 0.4}, {"member": "1/2⟨110⟩ edge dislocation"}]}]}